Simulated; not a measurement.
{"material": "Pnma Sb₂S₃(100) on Fd-3m La₂Hf₂O₇(110)", "family": "junctions of semiconductors and insulators", "design": {"substrate": "La2Hf2O7", "film": "Sb2S3", "fit": 1}, "method": "One abrupt interface between two stoichiometric slabs in vacuum, at 0 K, with the film strained to the substrate. Indices are on the axes of each space group's standard setting. Each crystal was relaxed beforehand in r²SCAN+rVV10 in VASP. The learned potential PET-MAD ranked its faces and endings, and with D3 chose the arrangement, and but for magnetic metals and some other magnets set the film's thinning and inner displacements and each slab's far face, which DFT holds as they are. r²SCAN+rVV10 in our DFT code (PAW, 480 eV, dipole correction) relaxed up to 6 Å on each side of the interface, and the same atoms of each slab alone, for up to three pairs of endings. The values are those of the pair with the highest work of separation less the cost of its two cuts, which is the potential's less what the bare slabs gain in DFT. Band edges are those of the unstrained bulk crystals in HSE06, plus any spin–orbit shift from r²SCAN in VASP, lined up by the atoms' potentials in each slab's middle, and followed to the interface along any field there.", "check_against_measurements": {"summary": "The valence offsets were compared with published measurements on 103 pairs, whatever face was measured, and the conduction offsets on 40, many of them derived from measured gaps. They were 0.91 and 0.93 eV off (root mean square). Half of the valence offsets were within 0.38 eV, but 19 missed by over 1 eV, and the worst by 3.9 eV. Sorted afterwards, those with a face that is said to be made neutral by a partly filled plane, or with a warning of a field, did no better than predicting no change, and those with a gap of over 6 eV were about 1.2 eV off. The work and the dipole are unchecked. About a fifth of the library was added after this comparison: most of its magnets, ordered alloys and semimetals, every crystal of over 24 atoms, and those with Pr, Nd or a noble gas.", "properties": {"valence offset": {"bar": "missed, with a mean error in a change of 0.92 eV, against a bar of 0.35 and 1.76 for predicting no change", "least_change_taken_as_resolved": "0.95 eV"}, "conduction offset": {"bar": "missed, with a mean error in a change of 0.70 eV, against a bar of 0.35 and 1.42 for predicting no change", "least_change_taken_as_resolved": "0.95 eV"}}}, "known_limit": "Our DFT code often warns that a k-mesh, which is shifted off Γ, lacks the crystal's symmetry. For 107 bulk crystals with that warning, the HSE06 gaps were within 0.1 eV of VASP's. Its effect on the slabs is untested.", "warnings": ["Nothing tests how far the two crystals would react in time, or whether this interface could be grown. Other faces, endings or oxygen contents can give very different values."], "caution": "Some of these results are doubtful; see the notes after them.", "substrate": {"formula": "La2Hf2O7", "space_group": "Fd-3m", "lattice_lengths_A": [10.736, 10.736, 10.736], "face": "(110)", "cells_in_the_ending": 1, "outer_planes_before_relaxing": "O₂, LaHf at 0.3 Å, O₂ at 0.7 Å, La₂Hf₂O₆ at 2.2 Å (the cut goes through a plane of O₄, and leaves it partly filled, with O₂)", "on_the_relaxed_bare_face": "each element's outermost atom lies at a depth of 0.0 Å for O, 0.2 Å for La and 0.3 Å for Hf", "hse06_gap_eV": 5.9, "r2scan_rvv10_gap_without_spin_orbit_coupling_eV": 4.76, "spin_orbit_coupling_included": true, "bare_ionisation_energy_eV": 6.66, "bare_electron_affinity_eV": 0.76}, "film": {"formula": "Sb2S3", "space_group": "Pnma", "lattice_lengths_A": [11.443, 3.839, 11.22], "face": "(100)", "cells_in_the_ending": 1, "outer_planes_before_relaxing": "S, SbS at 0.8 Å, SbS at 1.9 Å, SbS at 2.8 Å", "on_the_relaxed_bare_face": "each element's outermost atom lies at a depth of 0.0 Å for S and 0.8 Å for Sb", "note": "The lattice lengths are the unstrained crystal's, and the bare levels the strained film's.", "hse06_gap_eV": 1.78, "r2scan_rvv10_gap_without_spin_orbit_coupling_eV": 1.47, "spin_orbit_coupling_included": true, "bare_ionisation_energy_eV": 5.77, "bare_electron_affinity_eV": 3.99}, "fit": "2 cells of Sb₂S₃(100) on 1 of La₂Hf₂O₇(110), with [010] along [1-10], in 81.5 Å² and 190 atoms; the film is strained by −1.1% and −4.3% in the plane and +2.4% along its normal", "values": {"valence_offset_eV": 1.89, "conduction_offset_eV": -2.23, "work_of_separation_J_per_m2": 0.63, "shortest_distance_across_A": 2.17, "interface_dipole_eV": 1.0, "alignment": "straddling (type I), with the lower conduction edge in Sb₂S₃ and the higher valence edge in Sb₂S₃"}, "standard_errors": {}, "definitions": {"valence_offset_eV": "The film's valence edge less the substrate's.", "conduction_offset_eV": "The film's conduction edge less the substrate's.", "work_of_separation_J_per_m2": "The energy to part the interface into two relaxed slabs, with the film still strained.", "shortest_distance_across_A": "The shortest distance between an atom of the substrate and one of the film.", "interface_dipole_eV": "How far joining raises the film's levels against the substrate's, from where a common vacuum level puts them."}, "search": ["the learned potential PET-MAD, with D3's dispersion, relaxed 32 placings, and has a work of separation of 0.68 J/m² for this one", "La₂Hf₂O₇ ends, before relaxing and in one cell of its face, in O₂, LaHf at 0.3 Å, O₂ at 0.7 Å, La₂Hf₂O₆ at 2.2 Å (the cut goes through a plane of O₄, and leaves it partly filled, with O₂)", "Sb₂S₃ ends, before relaxing and in one cell of its face, in S, SbS at 0.8 Å, SbS at 1.9 Å, SbS at 2.8 Å"], "other_endings": [], "bonding": "shortest distance across 2.17 Å (Sb–O, the film's atom first); contacts within 1.17 times their covalent radii and 0.7 Å of both atoms' shortest: Sb–O 2.5 per nm² at 2.17–2.18 Å, S–Hf 2.5 per nm² at 2.92 Å, S–La 3.7 per nm² at 3.35–3.53 Å, Sb–La 2.5 per nm² at 3.42–3.62 Å, Sb–Hf 1.2 per nm² at 3.62 Å", "structure": {"cell_A": [[7.592, 0.0, 0.0], [0.0, 10.736, 0.0], [0.0, 0.0, 56.0]], "symbols": "O O La Hf O O La La Hf Hf O O O O O O O O O O La La Hf Hf O O O O La La Hf Hf O O O O O O O O O O La La Hf Hf O O O O La La Hf Hf O O O O O O O O O O La La Hf Hf O O O O La La Hf Hf O O O O O O O O O O La La Hf Hf O O O O La La Hf Hf O O O O O O O O La Hf O O S Sb S S Sb Sb S S Sb S S Sb S S Sb Sb S S Sb S S Sb S S Sb Sb S S Sb S S Sb S S Sb Sb S S Sb S S Sb S S Sb Sb S S Sb S S Sb S S Sb Sb S S Sb S S Sb S S Sb Sb S S Sb S S Sb S S Sb Sb S S Sb S", "substrate_atoms": 110, "positions_from_the_learned_potential_A": [[5.9, 8.11, 6.82], [1.69, 8.11, 6.82], [3.79, 9.57, 7.03], [7.59, 9.23, 7.16], [1.48, 0.01, 7.38], [6.12, 0.01, 7.38], [1.92, 6.7, 8.79], [5.67, 6.7, 8.79], [1.8, 1.2, 8.98], [5.79, 1.2, 8.98], [3.79, 8.3, 8.85], [0.0, 5.51, 8.93], [0.0, 2.12, 8.91], [3.8, 0.72, 8.66], [0.0, 8.55, 8.97], [3.8, 5.18, 8.9], [1.58, 10.7, 10.48], [2.26, 2.7, 10.34], [5.34, 2.7, 10.34], [6.01, 10.7, 10.48], [7.59, 4.04, 10.64], [3.8, 9.26, 10.89], [7.59, 9.32, 10.87], [3.79, 4.1, 10.67], [6.01, 8.07, 11.16], [5.35, 5.36, 11.17], [2.24, 5.36, 11.17], [1.58, 8.07, 11.16], [5.69, 1.34, 12.69], [1.9, 1.34, 12.69], [5.69, 6.71, 12.69], [1.9, 6.71, 12.69], [7.59, 2.68, 12.69], [3.8, 10.74, 12.69], [3.8, 7.57, 12.69], [0.0, 5.85, 12.69], [3.8, 3.16, 12.69], [0.0, 10.26, 12.69], [5.35, 5.37, 14.25], [6.03, 8.05, 14.25], [1.56, 8.05, 14.25], [2.24, 5.37, 14.25], [3.8, 9.39, 14.59], [0.0, 4.03, 14.59], [3.8, 4.03, 14.59], [0.0, 9.39, 14.59], [2.24, 2.68, 14.93], [1.56, 10.74, 14.93], [6.03, 10.74, 14.93], [5.35, 2.68, 14.93], [1.9, 6.71, 16.49], [5.69, 6.71, 16.49], [1.9, 1.34, 16.49], [5.69, 1.34, 16.49], [3.8, 8.05, 16.49], [0.0, 5.37, 16.49], [0.0, 2.2, 16.49], [3.8, 0.48, 16.49], [0.0, 8.53, 16.49], [3.8, 4.89, 16.49], [1.56, 0.0, 18.04], [2.24, 2.68, 18.04], [5.35, 2.68, 18.04], [6.03, 0.0, 18.04], [0.0, 4.03, 18.38], [3.8, 9.39, 18.38], [0.0, 9.39, 18.38], [3.8, 4.03, 18.38], [6.03, 8.05, 18.72], [5.35, 5.37, 18.72], [2.24, 5.37, 18.72], [1.56, 8.05, 18.72], [5.65, 1.42, 20.28], [1.92, 1.4, 20.27], [5.71, 6.68, 20.28], [1.89, 6.67, 20.28], [7.59, 2.7, 20.3], [3.79, 10.73, 20.29], [3.8, 7.56, 20.27], [7.59, 5.86, 20.23], [3.8, 3.17, 20.29], [0.03, 10.27, 20.28], [5.38, 5.35, 21.81], [6.04, 8.07, 21.79], [1.57, 8.06, 21.81], [2.22, 5.33, 21.78], [3.8, 9.21, 22.12], [0.0, 4.07, 22.32], [3.8, 4.12, 22.28], [0.01, 9.32, 22.1], [2.26, 2.7, 22.57], [1.59, 10.7, 22.56], [5.98, 10.7, 22.47], [5.31, 2.7, 22.57], [1.96, 6.65, 24.35], [5.65, 6.58, 24.32], [1.86, 1.31, 23.97], [5.76, 1.23, 23.94], [3.85, 8.18, 24.14], [0.03, 5.51, 24.02], [7.58, 2.12, 23.98], [3.79, 0.67, 24.33], [7.58, 8.52, 24.02], [3.78, 5.15, 24.04], [1.31, 0.25, 25.71], [6.18, 0.04, 25.53], [3.89, 9.49, 26.06], [7.56, 9.24, 25.8], [5.91, 8.17, 26.2], [1.77, 8.33, 26.11], [3.94, 8.71, 49.18], [5.84, 7.1, 48.43], [5.84, 0.83, 48.37], [3.94, 5.29, 47.16], [3.95, 10.42, 47.17], [5.84, 3.24, 46.34], [5.85, 8.05, 46.16], [3.94, 1.87, 45.27], [3.94, 6.38, 44.94], [5.84, 4.62, 44.24], [3.94, 9.98, 43.23], [5.84, 0.95, 42.57], [5.84, 7.31, 42.29], [3.94, 2.7, 41.35], [3.94, 8.54, 41.12], [5.84, 4.85, 40.52], [5.84, 10.69, 40.29], [3.94, 6.1, 39.36], [3.94, 1.7, 39.08], [5.84, 3.4, 38.41], [3.94, 8.77, 37.36], [5.84, 7.06, 36.71], [5.84, 0.72, 36.43], [3.94, 5.31, 35.48], [3.95, 10.23, 35.26], [5.84, 3.17, 34.65], [5.84, 8.06, 34.43], [3.94, 1.92, 33.5], [3.95, 6.33, 33.21], [5.84, 4.61, 32.54], [3.87, 10.02, 31.56], [5.99, 1.33, 30.69], [5.88, 7.3, 30.46], [4.01, 2.83, 29.54], [4.01, 8.66, 29.53], [5.89, 4.95, 28.5], [5.87, 10.63, 28.64], [3.88, 6.29, 27.41], [4.05, 2.0, 27.24], [5.78, 3.55, 26.34], [0.15, 8.71, 49.18], [2.04, 7.1, 48.43], [2.05, 0.83, 48.37], [0.15, 5.29, 47.16], [0.15, 10.42, 47.17], [2.04, 3.24, 46.34], [2.05, 8.05, 46.16], [0.14, 1.87, 45.27], [0.15, 6.38, 44.94], [2.05, 4.62, 44.24], [0.15, 9.98, 43.23], [2.04, 0.95, 42.57], [2.04, 7.31, 42.29], [0.15, 2.7, 41.35], [0.14, 8.54, 41.12], [2.05, 4.85, 40.52], [2.04, 10.69, 40.29], [0.15, 6.1, 39.36], [0.15, 1.7, 39.08], [2.05, 3.4, 38.41], [0.15, 8.77, 37.36], [2.05, 7.06, 36.71], [2.05, 0.72, 36.43], [0.15, 5.31, 35.48], [0.15, 10.23, 35.26], [2.05, 3.17, 34.65], [2.05, 8.06, 34.43], [0.15, 1.92, 33.5], [0.15, 6.33, 33.21], [2.04, 4.61, 32.54], [0.21, 10.07, 31.47], [2.1, 1.03, 30.88], [2.03, 7.2, 30.46], [0.13, 2.86, 29.64], [0.11, 8.72, 29.38], [2.07, 5.27, 28.78], [2.03, 0.1, 28.56], [0.2, 6.17, 27.42], [0.38, 1.61, 27.11], [2.11, 3.26, 26.28]], "relaxed_positions_A": [[5.9, 8.11, 6.82], [1.69, 8.11, 6.82], [3.79, 9.57, 7.03], [7.59, 9.23, 7.16], [1.48, 0.01, 7.38], [6.12, 0.01, 7.38], [1.92, 6.7, 8.79], [5.67, 6.7, 8.79], [1.8, 1.2, 8.98], [5.79, 1.2, 8.98], [3.79, 8.3, 8.85], [0.0, 5.51, 8.93], [0.0, 2.12, 8.91], [3.8, 0.72, 8.66], [0.0, 8.55, 8.97], [3.8, 5.18, 8.9], [1.58, 10.7, 10.48], [2.26, 2.7, 10.34], [5.34, 2.7, 10.34], [6.01, 10.7, 10.48], [7.59, 4.04, 10.64], [3.8, 9.26, 10.89], [7.59, 9.32, 10.87], [3.79, 4.1, 10.67], [6.01, 8.07, 11.16], [5.35, 5.36, 11.17], [2.24, 5.36, 11.17], [1.58, 8.07, 11.16], [5.69, 1.34, 12.69], [1.9, 1.34, 12.69], [5.69, 6.71, 12.69], [1.9, 6.71, 12.69], [7.59, 2.68, 12.69], [3.8, 10.74, 12.69], [3.8, 7.57, 12.69], [0.0, 5.85, 12.69], [3.8, 3.16, 12.69], [0.0, 10.26, 12.69], [5.35, 5.37, 14.25], [6.03, 8.05, 14.25], [1.56, 8.05, 14.25], [2.24, 5.37, 14.25], [3.8, 9.39, 14.59], [0.0, 4.03, 14.59], [3.8, 4.03, 14.59], [0.0, 9.39, 14.59], [2.24, 2.68, 14.93], [1.56, 10.74, 14.93], [6.03, 10.74, 14.93], [5.35, 2.68, 14.93], [1.9, 6.71, 16.49], [5.69, 6.71, 16.49], [1.9, 1.34, 16.49], [5.69, 1.34, 16.49], [3.8, 8.05, 16.49], [0.0, 5.37, 16.49], [0.0, 2.2, 16.49], [3.8, 0.48, 16.49], [0.0, 8.53, 16.49], [3.8, 4.89, 16.49], [1.56, 0.0, 18.04], [2.24, 2.68, 18.04], [5.35, 2.68, 18.04], [6.03, 0.0, 18.04], [0.0, 4.03, 18.38], [3.8, 9.39, 18.38], [0.0, 9.39, 18.38], [3.8, 4.03, 18.38], [6.03, 8.05, 18.72], [5.35, 5.37, 18.72], [2.24, 5.37, 18.72], [1.56, 8.05, 18.72], [5.67, 1.39, 20.26], [1.93, 1.4, 20.26], [5.7, 6.68, 20.28], [1.89, 6.68, 20.28], [7.59, 2.7, 20.31], [3.8, 10.73, 20.3], [3.8, 7.56, 20.29], [7.59, 5.87, 20.24], [3.8, 3.17, 20.3], [0.0, 10.27, 20.29], [5.39, 5.32, 21.79], [6.04, 8.04, 21.83], [1.56, 8.04, 21.83], [2.21, 5.32, 21.79], [3.79, 9.25, 22.15], [0.0, 4.05, 22.31], [3.8, 4.12, 22.27], [0.0, 9.33, 22.11], [2.28, 2.68, 22.58], [1.6, 10.69, 22.53], [5.99, 10.69, 22.53], [5.32, 2.68, 22.58], [1.95, 6.63, 24.24], [5.65, 6.64, 24.23], [1.89, 1.28, 23.97], [5.71, 1.29, 23.96], [3.79, 8.19, 24.16], [0.0, 5.51, 24.0], [7.59, 2.06, 24.0], [3.8, 0.56, 24.34], [7.6, 8.53, 24.03], [3.8, 5.18, 24.01], [1.29, 0.17, 25.66], [6.32, 0.18, 25.66], [3.79, 9.43, 26.14], [7.59, 9.18, 25.83], [5.86, 8.23, 26.16], [1.74, 8.22, 26.17], [3.82, 8.53, 49.27], [5.72, 6.92, 48.52], [5.72, 0.65, 48.47], [3.82, 5.11, 47.25], [3.82, 10.24, 47.27], [5.72, 3.05, 46.43], [5.72, 7.87, 46.25], [3.82, 1.69, 45.36], [3.82, 6.2, 45.03], [5.72, 4.44, 44.33], [3.82, 9.8, 43.33], [5.72, 0.77, 42.66], [5.72, 7.12, 42.38], [3.82, 2.52, 41.44], [3.82, 8.36, 41.22], [5.72, 4.67, 40.61], [5.72, 10.51, 40.38], [3.82, 5.91, 39.45], [3.82, 1.51, 39.17], [5.72, 3.22, 38.5], [3.82, 8.59, 37.45], [5.72, 6.88, 36.8], [5.72, 0.54, 36.52], [3.82, 5.13, 35.57], [3.82, 10.05, 35.35], [5.72, 2.99, 34.74], [5.72, 7.88, 34.53], [3.82, 1.74, 33.59], [3.82, 6.14, 33.3], [5.72, 4.43, 32.64], [3.77, 9.82, 31.68], [5.8, 1.14, 30.77], [5.75, 7.01, 30.49], [3.81, 2.72, 29.54], [3.81, 8.58, 29.65], [5.72, 5.14, 28.74], [5.7, 10.51, 28.69], [3.81, 6.15, 27.41], [3.8, 1.94, 27.21], [5.61, 3.23, 26.13], [0.03, 8.53, 49.27], [1.92, 6.92, 48.52], [1.93, 0.65, 48.47], [0.03, 5.11, 47.25], [0.03, 10.24, 47.27], [1.92, 3.05, 46.43], [1.93, 7.87, 46.25], [0.02, 1.69, 45.36], [0.03, 6.2, 45.03], [1.92, 4.44, 44.33], [0.02, 9.8, 43.33], [1.92, 0.77, 42.66], [1.92, 7.12, 42.38], [0.02, 2.52, 41.44], [0.02, 8.36, 41.22], [1.92, 4.67, 40.61], [1.92, 10.51, 40.38], [0.03, 5.91, 39.45], [0.02, 1.51, 39.17], [1.93, 3.22, 38.5], [0.03, 8.59, 37.45], [1.93, 6.88, 36.8], [1.93, 0.54, 36.52], [0.03, 5.13, 35.57], [0.03, 10.05, 35.35], [1.92, 2.99, 34.74], [1.92, 7.88, 34.53], [0.03, 1.74, 33.59], [0.03, 6.14, 33.3], [1.92, 4.43, 32.64], [0.01, 9.95, 31.52], [1.86, 1.05, 30.83], [1.86, 7.01, 30.49], [0.02, 2.61, 29.8], [0.01, 8.65, 29.42], [1.89, 5.13, 28.72], [1.91, -0.23, 28.69], [0.01, 6.08, 27.39], [0.0, 1.52, 26.79], [2.0, 3.24, 26.13]], "largest_force_eV_per_A": 0.141}, "notes_on_the_results": {"warnings": ["La₂Hf₂O₇'s bare levels, and so the dipole, are those of its partly filled plane, and may be far from a real surface's. So may the line-up, where the crystals hardly bond."]}, "run_times": ["structure search with the learned potential PET-MAD and D3 (190 atoms): 789 s on 16 vCPUs (AMD EPYC).", "r²SCAN+rVV10 potentials and edges of a bulk crystal in our DFT code, 2 runs (20 to 22 atoms): 6 to 9 s each on 16 vCPUs (AMD EPYC).", "HSE06 band edges of a bulk crystal in our DFT code (22 atoms): 20 s on 60 vCPUs (AMD EPYC).", "HSE06 band edges of a bulk crystal in our DFT code (20 atoms): 18 s on 16 vCPUs (AMD EPYC).", "r²SCAN+rVV10 relaxation of a slab in our DFT code, 3 runs (80 to 190 atoms): 113 to 2,671 s each on 16 vCPUs (AMD EPYC, Intel Xeon).", "r²SCAN+rVV10 single point of a slab in our DFT code, 3 runs (80 to 190 atoms): 98 to 541 s each on 16 vCPUs (AMD EPYC, Intel Xeon)."]}